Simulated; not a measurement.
{"property": "local vibrational modes of a defect", "host": "In₀.₅Ga₀.₅As, with In and Ga in alternate (001) planes (the real alloy is mostly random)", "formula": "InGaAs2", "defect": "Si on a site of Ga paired with a vacancy of As", "symbol": "Si_Ga–v_As", "charge": "0", "space_group_of_the_host": "P-4m2", "series": ["Local modes of Si on a site of Ga paired with another defect, in In₀.₅Ga₀.₅As, with In and Ga in alternate (001) planes (the real alloy is mostly random)", "Local modes of Si_Ga–v_As in In₀.₅Ga₀.₅As, with In and Ga in alternate (001) planes (the real alloy is mostly random), by charge", "Local modes of Si_Ga–v_As(0) across hosts"], "method": "Every value is calculated by DFT, and not measured, in the plane-wave PAW program VASP 6.6.1, and is in the meta-GGA r²SCAN unless it's under another method's name. The cell has 64 sites, on the lattice of r²SCAN in our DFT code, with a shifted 2×2×2 k-mesh, a cutoff of 500 eV and the PAW files As_GW, Ga_d_GW, In_d and Si. Each run began with a rough one in PBEsol. The form and spin that it starts from were the lowest at this charge in HSE06, in a search of many sites, shapes and spins in our DFT code, on an earlier build, in which this charge is stable for some Fermi levels. That leaves out states whose carrier spreads into the host's bands. Such a search misses a lower form in about 4% of cases. r²SCAN relaxed that start, and moved the light atom (Si#1) by ±0.02 Å along three axes. The other force constants began as the perfect supercell's in r²SCAN, with guessed springs for new bonds. Those that a local mode needs were then calculated, by further moves along it, until at least 95% of it lay along calculated moves. That analysis is by our own code. To compare methods, r²SCAN, the screened hybrid HSE06 and the GGAs PBEsol and RPBE were each set to relax the defect in a cell of 64 sites with one k-point, and to move it there along the highest of those modes, up to three (only the highest of a degenerate set), allowing for a small change in their shape. All keep that one lattice. Each method's own would change its values. There is no dispersion term, spin–orbit coupling, temperature or zero-point expansion of the lattice.", "lab_check": "For modes of heavier atoms, r²SCAN passed a check against 45 measured lines in semiconductors, with none in an oxide. It found no mode for one. Its harmonic values of the rest were 2.0% off on average and 9% at worst, and its changes between defects in one host were 8% off, with the right sign in 269 of the 270 that were over 3%. HSE06 was about 2% off, and PBEsol and RPBE 3 to 4% too low. Over both H and heavier atoms, 45 isotope shifts were 4.6% off. Most of the measured lines were read in abstracts, reviews and tables, and no mode in a gap of the host's bands was among them.", "known_error": "No larger cell was tried in this host. In silicon, a cell of this size with this k-mesh mostly gave wavenumbers up to 3% lower than one of 216 sites, and another structure for H beside Pt or Ag. Harder PAW files at 950 eV changed 115 defects' modes by 0.5% on average and 7% at most. Moving every atom changed three defects' by at most 0.2%. A mode near a band's edge can count as local in one cell and not in another, and one can be missed if it's weakly localised, above all in a gap, or if it lies mostly on a displaced neighbour. Under 1,000 cm⁻¹ HSE06's values, which come from its forces, are now and then rough. ", "definitions": "A local mode here lies outside the perfect crystal's phonon bands (over 1% above their top, or in a gap and 2.5% clear of them), and has at least 30% of its kinetic energy on the light atoms and their neighbours. The defect's other atoms may have modes of their own, which are given apart, and only where they were calculated and lie over 2% above the bands. The point group is that of the atoms within about 3 Å of the defect, to 0.05 Å. Modes that it makes degenerate are given as one, at their mean, since the cell's shape and its k-points can split them, and can lower the point group too. Wavenumbers are harmonic unless they're called anharmonic, and are for each element's commonest isotope. Whether a mode shows in infrared absorption or Raman scattering isn't calculated. A light atom's force constants and own wavenumbers are with every other atom held, along its three principal axes, and aren't lines of a spectrum. Its quartiles are those of the wavenumbers among which its kinetic energy along that axis is shared once all atoms move. Inside the host's bands these are rough, since they rest mostly on the perfect crystal's force constants, and are no sharp lines. A small v is a vacancy.", "notes": ["The perfect host's force constants were partly calculated with the PAW file In_d_GW in place of In_d."], "structure_in_r²SCAN": {"shape": "One Si lies on a 4-fold site of Ga, with 3 As at 2.45 to 2.48 Å. A 4-fold site of As is empty, 2.31 Å from the Si. Of the host's other atoms, these have drawn together: In–In from 4.15 to 2.98 Å.", "point_group": "Cs", "atoms_Å": {"Si#1": "0.000 0.000 0.000", "As#2": "0.000 -2.179 1.115", "As#3": "-1.962 -0.164 -1.502", "As#4": "1.961 -0.165 -1.503"}, "largest_force_left_eV/Å": 0.006}, "electrons_in_r²SCAN": {"net_spin_μB": 0, "least_gap_within_one_spin_at_the_k_point_eV": 0.59, "energies_of_other_net_spins_above_it_unrelaxed_with_64_sites_and_one_k_point_eV": {"2 μB": 1.37}}, "top_of_the_host's_phonon_bands_in_r²SCAN": "267 cm⁻¹, from the force constants of a perfect cell of 216 sites. Those lack the long-range field of the longest longitudinal optical waves, which may lie higher, or in a gap. Without that field a gap among the optical bands can also close, and a mode in it then isn't listed.", "local_modes": [{"r²SCAN_wavenumber_cm⁻¹": 302, "degeneracy": 1, "lies": "13% above the host's phonon bands", "shares_of_its_kinetic_energy": {"Si#1": 0.7, "As#2": 0.19, "As#3": 0.04, "As#4": 0.04}, "moves_for_a_longest_of_1": {"Si#1": "-0.01 0.65 -0.76", "As#2": "0.01 -0.31 0.07", "As#3": "0.05 0.00 0.14", "As#4": "-0.05 0.00 0.14"}, "changes_of_bonds_with_those_moves": {"Si#1–As#2": 1.23, "Si#1–As#4": -0.53, "Si#1–As#3": -0.56}, "direction_of_Si#1's_move": "40° from the c axis", "isotopes_in_r²SCAN": [{"change": "³⁰Si in place of ²⁸Si at Si#1", "wavenumber_cm⁻¹": 295, "shift_cm⁻¹": -7.1}], "by_method_with_64_sites_and_one_k_point_cm⁻¹": {"r²SCAN": 316, "HSE06": 323, "PBEsol": 315, "RPBE": 322}, "methods'_range_as_%_of_their_mean": 2.6}, {"r²SCAN_wavenumber_cm⁻¹": 292, "degeneracy": 1, "lies": "9% above the host's phonon bands", "shares_of_its_kinetic_energy": {"Si#1": 0.7, "As#4": 0.13, "As#3": 0.13}, "moves_for_a_longest_of_1": {"Si#1": "-1.00 -0.01 0.01", "As#2": "0.07 0.00 0.00", "As#3": "0.19 0.09 0.16", "As#4": "0.19 -0.08 -0.17"}, "changes_of_bonds_with_those_moves": {"Si#1–As#4": 1.06, "Si#1–As#3": -1.04}, "direction_of_Si#1's_move": "89° from the c axis", "isotopes_in_r²SCAN": [{"change": "³⁰Si in place of ²⁸Si at Si#1", "wavenumber_cm⁻¹": 286, "shift_cm⁻¹": -6.8}], "by_method_with_64_sites_and_one_k_point_cm⁻¹": {"r²SCAN": 293, "HSE06": 302, "PBEsol": 291, "RPBE": 300}, "methods'_range_as_%_of_their_mean": 3.6}, {"r²SCAN_wavenumber_cm⁻¹": 281, "degeneracy": 1, "lies": "5% above the host's phonon bands, but so near them that the longest longitudinal optical waves, which the cell lacks, may reach it", "shares_of_its_kinetic_energy": {"Si#1": 0.6, "As#2": 0.1, "As#4": 0.09, "As#3": 0.09}, "moves_for_a_longest_of_1": {"Si#1": "0.00 0.75 0.66", "As#2": "0.00 -0.24 -0.08", "As#3": "-0.05 -0.13 -0.19", "As#4": "0.05 -0.13 -0.19"}, "changes_of_bonds_with_those_moves": {"Si#1–As#2": 0.55, "Si#1–As#4": 0.61, "Si#1–As#3": 0.61}, "direction_of_Si#1's_move": "49° from the c axis", "isotopes_in_r²SCAN": [{"change": "³⁰Si in place of ²⁸Si at Si#1", "wavenumber_cm⁻¹": 276, "shift_cm⁻¹": -5.5}], "by_method_with_64_sites_and_one_k_point_cm⁻¹": {"r²SCAN": 278, "HSE06": 286, "PBEsol": 269, "RPBE": 280}, "methods'_range_as_%_of_their_mean": 5.9}], "light_atoms_in_r²SCAN": [{"atom": "Si#1", "neighbours_Å": {"As#2": 2.448, "As#4": 2.476, "As#3": 2.476}, "principal_axes": [{"axis": "0.00 -0.60 0.80", "force_constant_eV/Å²": 7.22, "own_wavenumber_cm⁻¹": 265, "quartiles_cm⁻¹": [210, 300, 300]}, {"axis": "1.00 0.00 -0.01", "force_constant_eV/Å²": 6.72, "own_wavenumber_cm⁻¹": 256, "quartiles_cm⁻¹": [180, 290, 290]}, {"axis": "0.01 0.80 0.60", "force_constant_eV/Å²": 6.3, "own_wavenumber_cm⁻¹": 248, "quartiles_cm⁻¹": [200, 280, 280]}]}], "bonds_by_method_with_64_sites_and_one_k_point_Å": {"mean from Si#1 to As#2, As#4 and As#3": {"r²SCAN": 2.471, "HSE06": 2.468, "PBEsol": 2.476, "RPBE": 2.462}}, "host_crystal": {"primitive_cell_Å": ["4.1530 0.0000 0.0000", "0.0000 4.1530 0.0000", "0.0000 0.0000 5.9224"], "supercell_matrices": {"64 sites": [[2, -2, 0], [2, 2, 0], [0, 0, 2]]}}, "run_times": ["r²SCAN relaxation, force constants and local modes, in VASP, in the small cell, on a 2×2×2 k-mesh (63 atoms): 3,232 s on 32 vCPUs (AMD EPYC).", "r²SCAN relaxation and displacements, in VASP, in the small cell (63 atoms): 1,133 s on 16 vCPUs (Intel Xeon).", "HSE06 relaxation and displacements, in VASP, in the small cell (63 atoms): 3,931 s on 32 vCPUs (Intel Xeon).", "PBEsol relaxation and displacements, in VASP, in the small cell (63 atoms): 556 s on 16 vCPUs (AMD EPYC).", "RPBE relaxation and displacements, in VASP, in the small cell (63 atoms): 879 s on 16 vCPUs (Intel Xeon).", "r²SCAN single point at another spin, in VASP, in the small cell (63 atoms): 134 s on 32 vCPUs (Intel Xeon)."]}